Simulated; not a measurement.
{"formula": "LuThPd2", "space_group": "Amm2", "property": "Bader charges", "method": {"name": "r²SCAN, with Bader's analysis of the density", "program": "our DFT code", "known_error": "In our tests on over 100 crystals, our DFT code's and VASP's mean charges of an element differed by 0.01 e in the median, and by about 0.3 e at most, in perchlorates, where our DFT code's match a calculation with all the electrons."}, "notes": ["A Bader charge is not an oxidation state: in a salt it's usually smaller, and in an alloy it also counts how the atoms share the space.", "Our own script averages the atoms' charges, and gives any maximum of the density on a bond between two like atoms of a non-metal or metalloid to those atoms.", "Electrons between the atoms, as in an electride, count as an atom's unless the density has a maximum there.", "The values leave out spin–orbit coupling."], "values": {"mean_charges_e": {"Lu": 1.6, "Th": 1.58, "Pd": -1.59}, "mean_basin_volumes_Å3": {"Lu": 16.0, "Th": 23.3, "Pd": 25.8}}, "structure": {"cell": {"a": 4.568, "b": 3.752, "c": 10.612}, "sites": [["Lu", "2a", 0, 0, 0], ["Th", "2b", 0.5, 0, 0.2747], ["Pd", "2a", 0, 0, 0.7234], ["Pd", "2b", 0.5, 0, 0.5473]], "relaxed_in": "r²SCAN", "starting_structure": "a guess, made by putting other elements into another crystal's structure, and relaxing or resizing it with learned potentials"}, "ground_state": {"method": "r²SCAN", "program": "our DFT code", "energy_above_hull_meV_per_atom": 0, "magnetic_order": "none"}, "run_times": {"this_property": ["Our DFT code, r²SCAN single point with Bader charges (4 atoms, 2,352 k-points): 1.8 min on 4 vCPUs (Intel Xeon)."]}}